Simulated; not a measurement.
{"property": "nucleation of a metal on a surface: a small cluster, flat against heaped", "metal": "Mg", "atoms": 5, "substrate": "bare Ge(100), with buckled dimers (p(2×2))", "series": ["Mg clusters on bare Ge(100), with buckled dimers (p(2×2)), by the number of atoms", "Clusters of 5 atoms on bare Ge(100), with buckled dimers (p(2×2)), by the metal", "Clusters of 5 Mg atoms, by the substrate"], "slab": "The slab was cut from the bulk crystal, with 7 atomic layers and an H-capped back. The lowest 2 layers and their H are held. Its cell has 72 atoms. The p(2×2) buckling stands in for the real face's closely related c(4×2).", "method": "Plane-wave PAW DFT, with a dipole correction, a 2×2 k-mesh shifted off Γ and 0.03 eV of Gaussian smearing, from which the energies are extrapolated to none. r²SCAN+rVV10 (cutoff 510 eV) chose the structures. PBEsol (510 eV) and rev-vdW-DF2 (510 eV) relaxed those again wherever they give a value, with no wider search. All are on r²SCAN+rVV10's lattice. In the DFT code each final energy had a search for lower electronic states with collinear spins, which doesn't try every magnetic order. There is no spin–orbit, zero-point or thermal term, and no vibrations were calculated. The free atom is in each method's lowest state, which needn't be the real atom's.", "search": "The learned potentials PET-MAD-S v1.6.0 and PET-OMat-S v1.0.0 (with D3) and a third one relaxed 590 random, grown and altered starts, some of them as deep as the lone adatom, and any that split or came within 4.3 Å of its periodic image was dropped. r²SCAN+rVV10 at 450 eV on a 1×1 k-mesh shifted off Γ began to relax 35 of their low structures, and went on with 9, of which 3 had the full settings. A potential also chose some of the relaxations' steps, but every structure here ends on DFT's own forces (at most 0.06 eV/Å, or 0.08 in the other relaxed methods).", "definitions": "A cluster is heaped if an atom sits on top of others, or stands over 1.2 Å above one and clearly further from the slab, so an upright one counts. Any other is called flat, and can be tilted, puckered or even three-dimensional. Either may be a saddle. One under which a bond of the slab has parted counts apart, as reacted. Reactions, alloying and defects weren't searched for. But for their difference, the energies are of the lower of flat and heaped, and a positive binding is a gain.", "known_errors": "This method missed our own marks against measurements. In r²SCAN+rVV10, dimers' binding on metals had a median error of 47% (0.09 eV; always guessing the measured median gives 34%), too strong in 6 of 14, with the right sign in 10 of 11 changes over 0.1 eV. Lone atoms' binding, nearly all on metals, had a median error of 26% (0.53 eV; always guessing the measured median gives 15%), too strong in 21 of 26, with the right sign in 48 of 62 changes over 0.1 eV. Whether the flat cluster of six is the lower gave the observed wetting in 50 of 59 pairs, and wrongly said 'wets' in 9 and 'does not wet' in 0, while guessing that metals alone are wetted gets 50. No nitride, silica or passivated face was among these. A search of twice the effort from another seed, on 25 random pairs of this sort, ended over 0.1 eV lower for 8 of 129 structures and as much higher for 1 (by at most 1.2 eV, or 11% of that one's binding against free atoms). It found 6 forms that the first hadn't, and missed 3. With a denser mesh (and a metal one layer thicker) or a wider sheet, the binding per atom of 12 clusters of four against free atoms moved by at most 0.09 eV (2%). Heaped less flat moved by at most 0.11 eV (10% of its mean size), but for one case whose new search missed the lowest heap, by 2.0 eV.", "doubts": ["Some of these results are doubtful; see the notes after them."], "note": "Its flat form's atoms differ in height by 2.0 Å, so that form isn't a level layer.", "energies_eV": {"heaped less flat, for the whole cluster (positive if flat is lower)": {"r²SCAN+rVV10": 0.8, "PBEsol": 0.89, "rev-vdW-DF2": 0.56}, "binding per atom, against lone adatoms": {"r²SCAN+rVV10": 0.17, "PBEsol": 0.17, "rev-vdW-DF2": 0.12}, "binding of the last atom, against a lone adatom": {"r²SCAN+rVV10": 0.35, "PBEsol": 0.41, "rev-vdW-DF2": 0.35}, "energy per atom over the bulk metal": {"r²SCAN+rVV10": -0.28, "PBEsol": -0.23, "rev-vdW-DF2": -0.25}, "binding per atom, against free atoms": {"r²SCAN+rVV10": 2.1, "PBEsol": 1.95, "rev-vdW-DF2": 1.63}, "binding against two clusters, of 3 and 2 atoms": {"r²SCAN+rVV10": 0.5, "PBEsol": 0.6, "rev-vdW-DF2": 0.38}}, "agreement_on_the_sign": {"heaped less flat, for the whole cluster (positive if flat is lower)": "all 3 methods agree", "binding per atom, against lone adatoms": "all 3 methods agree"}, "structures_in_r²SCAN+rVV10": {"surface_cell_ang": [[11.31, 0.0], [0.0, 11.31]], "flat": {"shape": "three-dimensional", "raised_atoms": 0, "distances_between_neighbours_ang": [3.02, 3.09, 3.09, 3.1, 3.1, 3.1, 3.87], "each_atom's_nearest_in_the_slab_ang": ["Ge 2.80, Ge 2.82, Ge 3.03, Ge 3.03, Ge 3.04, Ge 3.07", "Ge 2.80, Ge 2.82, Ge 3.03, Ge 3.03, Ge 3.04, Ge 3.07", "Ge 2.72, Ge 2.72, Ge 3.02", "Ge 2.60, Ge 2.61", "Ge 2.66, Ge 2.66, Ge 2.98"], "heights_over_the_clean_slab's_highest_atom_but_H_ang": [-0.74, -0.75, 1.13, 1.26, 1.15], "largest_move_of_a_slab_atom_but_H_ang": 0.96, "atoms'_Hirshfeld_moments_muB": [0.0, 0.0, 0.0, 0.0, 0.0], "moment_of_the_cell_muB": 0.0, "highest_filled_and_lowest_empty_level_on_the_mesh_from_the_vacuum_eV": [-4.23, -3.48], "binding_within_the_cluster_lifted_off_and_frozen_eV": 1.77, "binding_of_that_frozen_cluster_to_the_slab_eV": 8.73, "distance_to_its_periodic_image_ang": 7.2, "atoms_from_its_middle_ang": ["Mg -0.72 -2.02 -1.15", "Mg 2.02 0.71 -1.16", "Mg -0.42 0.42 0.72", "Mg -2.61 2.61 0.85", "Mg 1.72 -1.72 0.74"], "nearest_slab_atoms_ang": ["Ge -1.79 4.58 -0.64", "Ge -4.58 1.79 -0.64", "Ge 3.97 -1.21 -0.60", "Ge 1.21 -3.97 -0.60", "Ge 0.04 2.68 -0.71", "Ge -2.68 -0.04 -0.72", "Ge 2.13 -2.13 -2.18", "Ge -0.85 0.85 -2.24", "Ge 3.46 2.23 -3.35", "Ge -2.23 -3.46 -3.35", "Ge -0.69 -4.95 -1.97", "Ge 4.95 0.69 -1.97", "Ge 0.65 -0.66 -3.58", "Ge 2.06 3.78 -1.91", "Ge -3.79 -2.06 -1.91", "Ge -3.53 3.53 -2.12"]}, "heaped": {"shape": "three-dimensional", "raised_atoms": 1, "distances_between_neighbours_ang": [2.89, 3.01, 3.01, 3.02, 3.44, 3.87, 3.87], "each_atom's_nearest_in_the_slab_ang": ["Ge 2.59, Ge 2.92, Ge 2.94", "Ge 2.59, Ge 2.92, Ge 2.94", "Ge 2.93, Ge 2.93", "Ge 2.64, Ge 2.68, Ge 2.79, Ge 2.79, Ge 2.95, Ge 2.97", "Ge 2.69, Ge 2.69"], "heights_over_the_clean_slab's_highest_atom_but_H_ang": [1.19, 1.19, 1.32, -1.55, 0.6], "largest_move_of_a_slab_atom_but_H_ang": 0.94, "atoms'_Hirshfeld_moments_muB": [0.0, 0.0, 0.0, 0.0, 0.0], "moment_of_the_cell_muB": 0.0, "highest_filled_and_lowest_empty_level_on_the_mesh_from_the_vacuum_eV": [-4.1, -3.61], "binding_within_the_cluster_lifted_off_and_frozen_eV": 1.57, "binding_of_that_frozen_cluster_to_the_slab_eV": 8.12, "distance_to_its_periodic_image_ang": 6.8, "atoms_from_its_middle_ang": ["Mg 0.46 2.60 0.64", "Mg 2.60 0.46 0.64", "Mg -0.30 -0.30 0.77", "Mg -0.08 -0.08 -2.10", "Mg -2.68 -2.68 0.05"], "nearest_slab_atoms_ang": ["Ge 0.74 4.81 -0.67", "Ge 4.81 0.74 -0.67", "Ge 1.44 1.44 -3.64", "Ge -1.60 -1.60 -3.70", "Ge -4.72 -1.17 -0.83", "Ge -1.17 -4.72 -0.83", "Ge 1.61 -1.88 -0.79", "Ge -1.88 1.61 -0.80", "Ge -0.09 2.90 -2.23", "Ge 2.90 -0.10 -2.23", "Ge -0.08 -0.08 -5.05", "Ge -0.09 -3.05 -2.30", "Ge -3.05 -0.09 -2.30"]}}, "lone_adatom": {"binding_against_the_free_atom_eV": {"r²SCAN+rVV10": 1.93, "PBEsol": 1.78, "rev-vdW-DF2": 1.51}, "in_r²SCAN+rVV10": {"each_atom's_nearest_in_the_slab_ang": ["Ge 2.60, Ge 2.67"], "heights_over_the_clean_slab's_highest_atom_but_H_ang": [0.41], "largest_move_of_a_slab_atom_but_H_ang": 0.74, "bader_charge_e": 1.36, "atoms'_Hirshfeld_moments_muB": [0.0], "moment_of_the_cell_muB": 0.0, "highest_filled_and_lowest_empty_level_on_the_mesh_from_the_vacuum_eV": [-4.7, -4.23]}}, "free_atom's_unpaired_electrons": {"r²SCAN+rVV10": 0.0, "PBEsol": 0.0, "rev-vdW-DF2": 0.0, "HSE06+D3(BJ)": 0.0}, "bulk_metal_cohesive_energy_eV": {"r²SCAN+rVV10": 1.82, "PBEsol": 1.72, "rev-vdW-DF2": 1.37}, "clean_slab_in_r²SCAN+rVV10": {"band_edges_from_the_vacuum_on_a_2x2_mesh_through_Gamma_eV": [-4.95, -4.65]}, "other_runs": "Those of the lone adatom, the clean slab and the other references are in this pair's record of two atoms, and each smaller cluster's in its own.", "notes_on_the_results": {"doubts": ["An atom of the flat cluster of 4 lies 0.6 Å below the slab's highest atom but H, and so in the surface or a hollow of it.", "Under the heaped cluster of 4, a slab atom over 4.5 Å away moved by 1.0 Å, so its energy may include a change of the surface itself.", "An atom of the heaped cluster of 4 lies 1.6 Å below the slab's highest atom but H, and so in the surface or a hollow of it.", "An atom of the flat cluster lies 0.8 Å below the slab's highest atom but H, and so in the surface or a hollow of it.", "Under the heaped cluster, a slab atom over 4.5 Å away moved by 0.9 Å, so its energy may include a change of the surface itself.", "An atom of the heaped cluster lies 1.6 Å below the slab's highest atom but H, and so in the surface or a hollow of it.", "With 5 Mg a learned potential gave a lower structure that came too near its periodic image, such as an endless chain, so a larger cell may hold a lower and longer shape."]}, "run_times": ["relaxations with a learned potential, and not DFT, 5 runs (77 atoms): 1 to 24 s each on one shared H100.", "search for a cluster's structures on the learned potential PET-MAD-S v1.6.0 (77 atoms): 399 s on 8 vCPUs (Intel Xeon).", "search for a cluster's structures on the learned potential PET-OMat-S v1.0.0 (77 atoms): 531 s on 8 vCPUs (AMD EPYC).", "r²SCAN+rVV10 points of a first look at a cluster, in the DFT code, 10 runs (77 atoms): 11 to 15 s each on one H100.", "r²SCAN+rVV10 points of a first look at a cluster (first steps chosen on PET-MAD-S v1.6.0, corrected to them), in the DFT code, 11 runs (77 atoms): 19 to 40 s each on one H100.", "r²SCAN+rVV10 points of a first look at a cluster (first steps chosen on PET-OMat-S v1.0.0, corrected to them), in the DFT code, 14 runs (77 atoms): 17 to 33 s each on one H100.", "r²SCAN+rVV10 points that relax a cluster (first steps chosen on PET-OMat-S v1.0.0, corrected to them), in the DFT code, 2 runs (77 atoms): 17 to 21 s each on one H100.", "r²SCAN+rVV10 points that relax a cluster (first steps chosen on PET-MAD-S v1.6.0, corrected to them), in the DFT code, 5 runs (77 atoms): 15 to 58 s each on one H100.", "r²SCAN+rVV10 points that relax a cluster, in the DFT code, 2 runs (77 atoms): 9 to 24 s each on one H100.", "r²SCAN+rVV10 points that relax a cluster, with the search for lower states (first steps chosen on PET-OMat-S v1.0.0, corrected to them), in the DFT code (77 atoms): 26 s on one H100.", "r²SCAN+rVV10 points that relax a cluster, with the search for lower states, in the DFT code (77 atoms): 21 s on one H100.", "r²SCAN+rVV10 points that relax a cluster, with the search for lower states (first steps chosen on PET-MAD-S v1.6.0, corrected to them), in the DFT code (77 atoms): 29 s on one H100.", "search for a cluster's structures at the lone adatom's depth, on the learned potential PET-MAD-S v1.6.0, 3 runs (77 atoms): 114 to 208 s each on 16 vCPUs (AMD EPYC, Intel Xeon).", "search for a cluster's structures at the lone adatom's depth, on the learned potential PET-OMat-S v1.0.0, 3 runs (77 atoms): 117 to 152 s each on 16 vCPUs (AMD EPYC, Intel Xeon).", "PBEsol points that relax a cluster, with the search for lower states (first steps chosen on PET-OMat-S v1.0.0, corrected to them), in the DFT code (77 atoms): 25 s on one H100.", "rev-vdW-DF2 points that relax a cluster, with the search for lower states (first steps chosen on PET-OMat-S v1.0.0, corrected to them), in the DFT code (77 atoms): 24 s on one H100.", "r²SCAN+rVV10 single points of a cluster lifted off its slab, with the search for lower states, in the DFT code, 2 runs (5 atoms): 12 to 18 s each on one H100.", "PBEsol points that relax a cluster, with the search for lower states (first steps chosen on PET-MAD-S v1.6.0, corrected to them), in the DFT code (77 atoms): 25 s on one H100.", "rev-vdW-DF2 points that relax a cluster, with the search for lower states (first steps chosen on PET-MAD-S v1.6.0, corrected to them), in the DFT code (77 atoms): 29 s on one H100."]}